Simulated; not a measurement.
{"series": "Thermal ALD from MoCl4 and Si2Cl6 and then H2", "what_changes": "the film or its face", "about": "These values are gathered from the members' own records, and the series may have further members that aren't given here. A pair of members is compared in the methods that have both. The methods disagree on it if two put it in opposite orders, each by more than any stated margin, and it's otherwise too close to tell if one is within that margin. Signs are counted likewise. A percentage is null where the mean size is within the margin. Agreement between methods doesn't show that they're right.", "quantities": [{"quantity": "the lowest temperature at which the film grows, limited or not, in K", "methods_and_checks": ["Our own mean-field simulations of thermal ALD on one face of the film, every 25 °C from 50 to 650 °C, with rate constants from plane-wave DFT: rev-vdW-DF2's structures and vibrations, and each functional's single points. Doses are 10 Pa of the precursor for 2 s and 100 Pa of each co-reactant for 10 s. optB88-vdW is close kin to rev-vdW-DF2, and RPBE has no dispersion, which can give a molecule a false barrier to landing. The model has only the film's own surface and buries free carbon only where a quantity says so, so it can miss the decomposition that ends a real window. It assumes that by-products never return, so that an uphill cycle can run, that a dose of Si or B limits itself, and that just one layer of a compound film can react in a cycle, and mixes freely. It also assumes that H and a co-reactant's own species don't crowd the precursor's, though in DFT's layers they do. Many windows rest on that, so a note gives rev-vdW-DF2's value with shared crowding where it differs. Each cycle has its own list of steps, whose choice can change a carbon-bearing precursor's growth hundreds of times, and decide whether there is any. A full layer can jam, since a step's products need their whole size in it, which can give a false lack of growth. Growth counts as the film's where it's near its composition, the precursor doesn't go on depositing with its residues, and no one foreign solid stays favoured, with over one atom a nm² of its foreign elements on the face, through all the doses (in unlimited growth, the precursor's) of the last cycle, or of most of the last ones where they swing. One usually is after some dose, so a real film may be impure. Growth doesn't count as self-limited where a longer dose of the precursor, or of a co-reactant with Al or Zn, was found to raise the deposit steeply, to several layers. All four functionals put every checked deposition from a halide, a carbonyl or RuO4 too far uphill, by about half of its enthalpy's mean size, so a lack of growth, or etching, may be false even where they agree. This model missed our pass mark against published processes (70% of each outcome right, and temperatures within 50 K, better than guessing their median and 75% in order). So did an earlier version, whose cases guided its changes. It ran at its own doses, on flat faces, and is fitted to no case, but wasn't built blind to any. Growth counted, self-limited or not, at any temperature that the paper tried, unless one foreign solid stayed favoured. The figures are rev-vdW-DF2's. Its new cases are too few for a pass. Of 6 processes that grew the metal, it grew it in 3, but all of those are just old cases with one more dose. In 6 that grew an oxide or a nitride, it grew no metal, but nothing else either. For 7 precursors, its temperatures of decomposition were a mean 219 K from the published ones (42% of the absolute temperature; +162 K with its sign), or 120 K (23%; +40 K) if their carbon can become graphite, against 85 K for guessing their median. Many of the published ones are only upper bounds, and one is disputed. On the old cases, which are no test of the changes, it grew the metal in 19 of the 24 that did (RPBE in 4, and rev-vdW-DF2 in 2 if every adsorbate crowds every other), and wrongly in 3 of the 11 that didn't. It was off by 78 K (16%; +58 K) in 18 lowest reported temperatures of growth, against 47 K for guessing, and by 267 K (50%; +255 K) in 8 of decomposition, or 126 K (24%; +37 K) with graphite, against 86 K. Temperatures outside 50 to 650 °C count as those ends, and without graphite 9 of the 15 precursors didn't decompose below 650 °C. Most of the processes that grew the metal burn the ligands of Ru, Rh or Ir, and none confirms the model's growth from a chloride, or of a silicide or an aluminide. The model also missed our pass mark on published processes for Co, Cu, Ni, Pt, W and four nitrides, with no silicide or aluminide among them. They were listed beforehand, but the model was then changed after runs on closely related cycles, and a few weren't calculated. In rev-vdW-DF2 it grew the metal in 13 of 15 that did (7 if every adsorbate crowds every other, and 4 in RPBE), though two of those were only a Cu precursor's own decomposition. The count stayed at 13 until more of nitrogen's steps were added, which made it 14, but that came after these results had been seen, so the gain is no test. It grew the metal in just 2 of 12 more that had been set aside as poorer tests. It grew a conducting nitride in 2 of 10 that did, and only from 450 °C. Of 28 that gave an oxide, another nitride or nothing, it wrongly grew the conductor in 11 (4 with that crowding), and nothing in 14. With O₂ or O₃ as the only co-reactant, all 12 processes of Co, Cu, Ni and W really gave oxides, but it gave the metal in 7. It was off by a mean 122 K (23% of the absolute temperature; +89 K with its sign) in 11 lowest reported temperatures of growth, most of all on the nitrides, against 79 K for guessing their median. In 11 temperatures of decomposition, many only bounds and none on Cu or Ni, it was off by 264 K (51%; +264 K), or 135 K (26%; +84 K) with graphite, against 66 K. Those figures count as 650 °C the 2 that didn't grow below that, and the 7 that didn't decompose (1 with graphite)."], "members": [{"member": "Mo₃Si(110)", "note": "None up to 923 K in RPBE. With shared crowding, 773 K. At 175 °C rev-vdW-DF2 favours solid MoCl2 after MoCl4, by 0.11 eV an atom; and MoCl2 after Si2Cl6, by 0.06 eV an atom. The model keeps such atoms on top, for another dose to remove, so a real film may be less pure, or that solid. Up to 400 °C the film is etched as MoCl3 in only some functionals (350 to 400 °C in RPBE), so that may be their error. At 350 °C that gas's vapour pressure is about 1e-5 Pa in rev-vdW-DF2, 1e-5 Pa in r²SCAN+rVV10, 1e-6 Pa in optB88-vdW and 1e8 Pa in RPBE. In rev-vdW-DF2 at 175 to 400 °C a dose converts or removes nearly all of the main solid in the one layer within reach, so with a deeper reach it might go on.", "rev-vdW-DF2": 398.0, "r²SCAN+rVV10": 423.0, "optB88-vdW": 448.0}, {"member": "Mo₅Si₃(110)", "note": "None up to 923 K in rev-vdW-DF2, r²SCAN+rVV10, optB88-vdW and RPBE. Its outcome depends on steps whose tops weren't found. MoCl3 leaves as fast as its vapour pressure in the model allows at 350 °C in r²SCAN+rVV10; 375 °C in optB88-vdW. That rate is an upper bound, and the pressure can be several powers of ten off, so any etching, onset or end of growth there is unsure."}, {"member": "hexagonal MoSi₂(10-11)", "note": "None up to 923 K in rev-vdW-DF2, r²SCAN+rVV10, optB88-vdW and RPBE. Near or below the simulated amounts of Cl*, DFT's layers rebuild the face or react, so their saturation is unsure, and a real face may go on reacting."}, {"member": "tetragonal MoSi₂(110)", "note": "With shared crowding, 648 K. MoCl3 leaves as fast as its vapour pressure in the model allows at 350 °C in rev-vdW-DF2; 350 to 425 °C in r²SCAN+rVV10. That rate is an upper bound, and the pressure can be several powers of ten off, so any etching, onset or end of growth there is unsure. In rev-vdW-DF2 at 250 to 400 °C a dose converts or removes nearly all of the main solid in the one layer within reach, so with a deeper reach it might go on.", "rev-vdW-DF2": 398.0, "r²SCAN+rVV10": 498.0, "optB88-vdW": 398.0, "RPBE": 423.0}, {"member": "tetragonal MoSi₂(112)", "note": "None up to 923 K in rev-vdW-DF2, r²SCAN+rVV10, optB88-vdW and RPBE. Up to 400 °C the film is etched as MoCl3 in only some functionals (375 to 400 °C in RPBE), so that may be their error. At 375 °C that gas's vapour pressure is about 1e-4 Pa in rev-vdW-DF2, 1e-5 Pa in r²SCAN+rVV10, 1e-5 Pa in optB88-vdW and 1e8 Pa in RPBE."}], "agreement": {"margin": 25.0, "all methods but RPBE": {"on_each_member's_sign": {"agree": 2, "disagree": 0}, "on_each_pair's_order": {"agree": 0, "disagree": 1}}, "all methods": {"on_each_member's_sign": {"agree": 2, "disagree": 0}, "on_each_pair's_order": {"agree": 0, "disagree": 1}}, "r²SCAN+rVV10 against rev-vdW-DF2": {"on_each_member's_sign": {"agree": 2, "disagree": 0}, "on_each_pair's_order": {"agree": 0, "disagree": 0, "too_close_to_tell": 1}, "mean_difference": 62.5, "mean_absolute_difference_as_percent_of_the_mean_size": 15.7, "mean_absolute_difference_in_changes_between_members_as_percent_of_their_mean_size": null}, "optB88-vdW against rev-vdW-DF2": {"on_each_member's_sign": {"agree": 2, "disagree": 0}, "on_each_pair's_order": {"agree": 0, "disagree": 0, "too_close_to_tell": 1}, "mean_difference": 25.0, "mean_absolute_difference_as_percent_of_the_mean_size": 6.3, "mean_absolute_difference_in_changes_between_members_as_percent_of_their_mean_size": null}}}, {"quantity": "the width of the film's window of self-limited growth up to 400 °C, in K (25 for each temperature in it)", "methods_and_checks": ["Our own mean-field simulations of thermal ALD on one face of the film, every 25 °C from 50 to 650 °C, with rate constants from plane-wave DFT: rev-vdW-DF2's structures and vibrations, and each functional's single points. Doses are 10 Pa of the precursor for 2 s and 100 Pa of each co-reactant for 10 s. optB88-vdW is close kin to rev-vdW-DF2, and RPBE has no dispersion, which can give a molecule a false barrier to landing. The model has only the film's own surface and buries free carbon only where a quantity says so, so it can miss the decomposition that ends a real window. It assumes that by-products never return, so that an uphill cycle can run, that a dose of Si or B limits itself, and that just one layer of a compound film can react in a cycle, and mixes freely. It also assumes that H and a co-reactant's own species don't crowd the precursor's, though in DFT's layers they do. Many windows rest on that, so a note gives rev-vdW-DF2's value with shared crowding where it differs. Each cycle has its own list of steps, whose choice can change a carbon-bearing precursor's growth hundreds of times, and decide whether there is any. A full layer can jam, since a step's products need their whole size in it, which can give a false lack of growth. Growth counts as the film's where it's near its composition, the precursor doesn't go on depositing with its residues, and no one foreign solid stays favoured, with over one atom a nm² of its foreign elements on the face, through all the doses (in unlimited growth, the precursor's) of the last cycle, or of most of the last ones where they swing. One usually is after some dose, so a real film may be impure. Growth doesn't count as self-limited where a longer dose of the precursor, or of a co-reactant with Al or Zn, was found to raise the deposit steeply, to several layers. All four functionals put every checked deposition from a halide, a carbonyl or RuO4 too far uphill, by about half of its enthalpy's mean size, so a lack of growth, or etching, may be false even where they agree. This model missed our pass mark against published processes (70% of each outcome right, and temperatures within 50 K, better than guessing their median and 75% in order). So did an earlier version, whose cases guided its changes. It ran at its own doses, on flat faces, and is fitted to no case, but wasn't built blind to any. Growth counted, self-limited or not, at any temperature that the paper tried, unless one foreign solid stayed favoured. The figures are rev-vdW-DF2's. Its new cases are too few for a pass. Of 6 processes that grew the metal, it grew it in 3, but all of those are just old cases with one more dose. In 6 that grew an oxide or a nitride, it grew no metal, but nothing else either. For 7 precursors, its temperatures of decomposition were a mean 219 K from the published ones (42% of the absolute temperature; +162 K with its sign), or 120 K (23%; +40 K) if their carbon can become graphite, against 85 K for guessing their median. Many of the published ones are only upper bounds, and one is disputed. On the old cases, which are no test of the changes, it grew the metal in 19 of the 24 that did (RPBE in 4, and rev-vdW-DF2 in 2 if every adsorbate crowds every other), and wrongly in 3 of the 11 that didn't. It was off by 78 K (16%; +58 K) in 18 lowest reported temperatures of growth, against 47 K for guessing, and by 267 K (50%; +255 K) in 8 of decomposition, or 126 K (24%; +37 K) with graphite, against 86 K. Temperatures outside 50 to 650 °C count as those ends, and without graphite 9 of the 15 precursors didn't decompose below 650 °C. Most of the processes that grew the metal burn the ligands of Ru, Rh or Ir, and none confirms the model's growth from a chloride, or of a silicide or an aluminide. The model also missed our pass mark on published processes for Co, Cu, Ni, Pt, W and four nitrides, with no silicide or aluminide among them. They were listed beforehand, but the model was then changed after runs on closely related cycles, and a few weren't calculated. In rev-vdW-DF2 it grew the metal in 13 of 15 that did (7 if every adsorbate crowds every other, and 4 in RPBE), though two of those were only a Cu precursor's own decomposition. The count stayed at 13 until more of nitrogen's steps were added, which made it 14, but that came after these results had been seen, so the gain is no test. It grew the metal in just 2 of 12 more that had been set aside as poorer tests. It grew a conducting nitride in 2 of 10 that did, and only from 450 °C. Of 28 that gave an oxide, another nitride or nothing, it wrongly grew the conductor in 11 (4 with that crowding), and nothing in 14. With O₂ or O₃ as the only co-reactant, all 12 processes of Co, Cu, Ni and W really gave oxides, but it gave the metal in 7. It was off by a mean 122 K (23% of the absolute temperature; +89 K with its sign) in 11 lowest reported temperatures of growth, most of all on the nitrides, against 79 K for guessing their median. In 11 temperatures of decomposition, many only bounds and none on Cu or Ni, it was off by 264 K (51%; +264 K), or 135 K (26%; +84 K) with graphite, against 66 K. Those figures count as 650 °C the 2 that didn't grow below that, and the 7 that didn't decompose (1 with graphite)."], "members": [{"member": "Mo₃Si(110)", "note": "With shared crowding, 0 K. At 175 °C rev-vdW-DF2 favours solid MoCl2 after MoCl4, by 0.11 eV an atom; and MoCl2 after Si2Cl6, by 0.06 eV an atom. The model keeps such atoms on top, for another dose to remove, so a real film may be less pure, or that solid. Up to 400 °C the film is etched as MoCl3 in only some functionals (350 to 400 °C in RPBE), so that may be their error. At 350 °C that gas's vapour pressure is about 1e-5 Pa in rev-vdW-DF2, 1e-5 Pa in r²SCAN+rVV10, 1e-6 Pa in optB88-vdW and 1e8 Pa in RPBE. In rev-vdW-DF2 at 175 to 400 °C a dose converts or removes nearly all of the main solid in the one layer within reach, so with a deeper reach it might go on.", "rev-vdW-DF2": 125.0, "r²SCAN+rVV10": 75.0, "optB88-vdW": 100.0, "RPBE": 0.0}, {"member": "Mo₅Si₃(110)", "note": "Its outcome depends on steps whose tops weren't found. MoCl3 leaves as fast as its vapour pressure in the model allows at 350 °C in r²SCAN+rVV10; 375 °C in optB88-vdW. That rate is an upper bound, and the pressure can be several powers of ten off, so any etching, onset or end of growth there is unsure.", "rev-vdW-DF2": 0.0, "r²SCAN+rVV10": 0.0, "optB88-vdW": 0.0, "RPBE": 0.0}, {"member": "hexagonal MoSi₂(10-11)", "note": "Near or below the simulated amounts of Cl*, DFT's layers rebuild the face or react, so their saturation is unsure, and a real face may go on reacting.", "rev-vdW-DF2": 0.0, "r²SCAN+rVV10": 0.0, "optB88-vdW": 0.0, "RPBE": 0.0}, {"member": "tetragonal MoSi₂(110)", "note": "With shared crowding, 50 K. MoCl3 leaves as fast as its vapour pressure in the model allows at 350 °C in rev-vdW-DF2; 350 to 425 °C in r²SCAN+rVV10. That rate is an upper bound, and the pressure can be several powers of ten off, so any etching, onset or end of growth there is unsure. In rev-vdW-DF2 at 250 to 400 °C a dose converts or removes nearly all of the main solid in the one layer within reach, so with a deeper reach it might go on."}, {"member": "tetragonal MoSi₂(112)", "note": "Up to 400 °C the film is etched as MoCl3 in only some functionals (375 to 400 °C in RPBE), so that may be their error. At 375 °C that gas's vapour pressure is about 1e-4 Pa in rev-vdW-DF2, 1e-5 Pa in r²SCAN+rVV10, 1e-5 Pa in optB88-vdW and 1e8 Pa in RPBE.", "rev-vdW-DF2": 0.0, "r²SCAN+rVV10": 0.0, "optB88-vdW": 0.0, "RPBE": 0.0}]}]}